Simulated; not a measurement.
{"series": "The size of Ir on a site of Al in crystals with a gap, at the charge +1", "what_changes": "the host", "about": "These values are gathered from the members' own records, and the series may have further members that aren't given here. A pair of members is compared in the methods that have both. The methods disagree on it if two put it in opposite orders, each by more than any stated margin, and it's otherwise too close to tell if one is within that margin. Signs are counted likewise. A percentage is null where the mean size is within the margin. Agreement between methods doesn't show that they're right.", "quantities": [{"quantity": "the relaxation volume with the Fermi level tied to the conduction band's edge, in Å³", "methods_and_checks": ["Plane-wave PAW DFT, from supercells' stresses, with each method on its own lattice. Against measurements, and as a share of their mean size, HSE06 missed the volumes of 12 dopants in Si, Ge, GaAs and diamond by 20% on average, the pressure shifts of 16 levels in Si, Ge, GaAs and InP by 19%, and the traceless dipoles of 6 defects in Si and diamond by 26%, with every clear sign right. Most of those levels' shifts are largely the band's own. No other host was checked, and so no oxide or nitride."], "members": [{"member": "wurtzite AlN", "HSE06": 11.1, "DD-r²SCAN": 11.2, "r²SCAN": 11.4}, {"member": "α-Al2O3", "HSE06": 14.8, "DD-r²SCAN": 14.7, "r²SCAN": 15.0}], "agreement": {"margin": 0.7, "all methods": {"on_each_member's_sign": {"agree": 2, "disagree": 0}, "on_each_pair's_order": {"agree": 1, "disagree": 0}}, "DD-r²SCAN against HSE06": {"on_each_member's_sign": {"agree": 2, "disagree": 0}, "on_each_pair's_order": {"agree": 1, "disagree": 0}, "mean_difference": 0.0, "mean_absolute_difference_as_percent_of_the_mean_size": 0.8, "mean_absolute_difference_in_changes_between_members_as_percent_of_their_mean_size": 5.4}, "r²SCAN against HSE06": {"on_each_member's_sign": {"agree": 2, "disagree": 0}, "on_each_pair's_order": {"agree": 1, "disagree": 0}, "mean_difference": 0.25, "mean_absolute_difference_as_percent_of_the_mean_size": 1.9, "mean_absolute_difference_in_changes_between_members_as_percent_of_their_mean_size": 2.7}}}]}